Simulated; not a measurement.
{"formula": "Au8Zn2Al", "space_group": "C2/m", "property": "plasma frequency and Fermi velocity", "method": {"name": "r²SCAN", "program": "The DFT code and BoltzTraP2 26.3.1", "known_error": "In our tests on 28 metals, its plasma frequencies missed the measured ones by 13% in the median and were mostly too high, most of all in the magnets Fe and FeSn, at 1.7 and 2.6 times the measured."}, "notes": ["BoltzTraP2 interpolated the bands from 2342 irreducible k-points. The sums over the Fermi surface are at 300 K, without spin–orbit coupling. The plasma frequency is Drude's, unscreened. All electrons are taken to have one mean free path λ, which isn't calculated. Correlations that make electrons heavier are left out."], "caution": "The crystal's structure or ground state is in some doubt; see the notes after the results.", "values": {"plasma_frequency_eV": 6.59, "rms_fermi_velocity_1e5_m_per_s": 10.1, "resistivity_times_mean_free_path_1e-16_ohm_m2": 12.2, "lowest_plasma_frequency_eV": 5.97, "highest_plasma_frequency_eV": 7.16, "resistivity_times_mean_free_path_along_best_axis_1e-16_ohm_m2": 10.7, "resistivity_times_mean_free_path_along_worst_axis_1e-16_ohm_m2": 14.3}, "structure": {"cell": {"a": 14.642, "b": 4.29, "c": 6.476, "beta": 113.72}, "sites": [["Au", "4i", 0.1173, 0, 0.4281], ["Au", "4i", 0.1566, 0, 0.904], ["Au", "4i", 0.3213, 0, 0.7759], ["Au", "4i", 0.4831, 0, 0.2487], ["Zn", "4i", 0.3091, 0, 0.3236], ["Al", "2a", 0, 0, 0]], "relaxed_in": "r²SCAN", "starting_structure": "a guess, made by putting other elements into a known structure and scaling its cell"}, "ground_state": {"method": "r²SCAN", "program": "dft", "energy_above_hull_meV_per_atom": 15, "magnetic_order": "none"}, "notes_on_the_results": {"notes": ["The plasma frequency is 7.16 eV along b, 6.59 normal to the ab plane and 5.97 along a, with a root mean square of 6.59. On their own k-mesh, these sums have 0.27 states per eV and atom at the Fermi level.", "The resistivity times λ is 10.7 × 10⁻¹⁶ Ω m² along b, 12.1 at 9° from the normal to the ab plane and 14.3 at 9° from a, with a harmonic mean of 12.2.", "The remaining notes are on the crystal's structure and ground state.", "The crystal's relaxation moved far from the starting structure."]}, "run_times": {"this_property": ["r²SCAN single point with band energies, 9 runs (11 atoms, 243 k-points): from 13 s (bands at 320 k-points) to 48 s (bands at 781 k-points) on 16 vCPUs, summing to 4.9 min.", "BoltzTraP2, band interpolation and Boltzmann transport, 4 runs (11 atoms): from 11 s (5 bands, 121 irreducible k-points) to 33 s (6 bands, 2,342 irreducible k-points) on 4 vCPUs (Intel Xeon), summing to 70 s.", "Together these used 83 vCPU-minutes."]}}